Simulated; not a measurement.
{"material": "Fm-3m Rb₂S(110) on I4/mmm BaO₂(001)", "family": "junctions of semiconductors and insulators", "design": {"substrate": "BaO2", "film": "Rb2S", "fit": 1}, "method": "One abrupt interface between two stoichiometric slabs in vacuum, at 0 K, with the film strained to the substrate. Indices are on the axes of each space group's standard setting. Each crystal was relaxed beforehand in r²SCAN+rVV10 in VASP. The learned potential PET-MAD ranked its faces and endings, and with D3 chose the arrangement, and but for magnetic metals and some other magnets set the film's thinning and inner displacements and each slab's far face, which DFT holds as they are. r²SCAN+rVV10 in our DFT code (PAW, 480 eV, dipole correction) relaxed up to 6 Å on each side of the interface, and the same atoms of each slab alone, for up to three pairs of endings. The values are those of the pair with the highest work of separation less the cost of its two cuts, which is the potential's less what the bare slabs gain in DFT. Band edges are those of the unstrained bulk crystals in HSE06, plus any spin–orbit shift from r²SCAN in VASP, lined up by the atoms' potentials in each slab's middle, and followed to the interface along any field there.", "check_against_measurements": {"summary": "The valence offsets were compared with published measurements on 103 pairs, whatever face was measured, and the conduction offsets on 40, many of them derived from measured gaps. They were 0.91 and 0.93 eV off (root mean square). Half of the valence offsets were within 0.38 eV, but 19 missed by over 1 eV, and the worst by 3.9 eV. Sorted afterwards, those with a face that is said to be made neutral by a partly filled plane, or with a warning of a field, did no better than predicting no change, and those with a gap of over 6 eV were about 1.2 eV off. The work and the dipole are unchecked. About a fifth of the library was added after this comparison: most of its magnets, ordered alloys and semimetals, every crystal of over 24 atoms, and those with Pr, Nd or a noble gas.", "properties": {"valence offset": {"bar": "missed, with a mean error in a change of 0.92 eV, against a bar of 0.35 and 1.76 for predicting no change", "least_change_taken_as_resolved": "0.95 eV"}, "conduction offset": {"bar": "missed, with a mean error in a change of 0.70 eV, against a bar of 0.35 and 1.42 for predicting no change", "least_change_taken_as_resolved": "0.95 eV"}}}, "known_limit": "Our DFT code often warns that a k-mesh, which is shifted off Γ, lacks the crystal's symmetry. For 107 bulk crystals with that warning, the HSE06 gaps were within 0.1 eV of VASP's. Its effect on the slabs is untested.", "warnings": ["Nothing tests how far the two crystals would react in time, or whether this interface could be grown. Other faces, endings or oxygen contents can give very different values."], "substrate": {"formula": "BaO2", "space_group": "I4/mmm", "lattice_lengths_A": [3.79, 3.79, 6.813], "face": "(001)", "cells_in_the_ending": 1, "outer_planes_before_relaxing": "O, Ba at 0.7 Å, O at 1.5 Å", "on_the_relaxed_bare_face": "each element's outermost atom lies at a depth of 0.0 Å for O and 0.8 Å for Ba", "hse06_gap_eV": 3.86, "r2scan_rvv10_gap_without_spin_orbit_coupling_eV": 2.68, "spin_orbit_coupling_included": true, "bare_ionisation_energy_eV": 5.54, "bare_electron_affinity_eV": 1.68}, "film": {"formula": "Rb2S", "space_group": "Fm-3m", "lattice_lengths_A": [7.717, 7.717, 7.717], "face": "(110)", "cells_in_the_ending": 1, "outer_planes_before_relaxing": "Rb₂S, Rb₂S at 2.7 Å", "on_the_relaxed_bare_face": "each element's outermost atom lies at a depth of 0.0 Å for Rb and 0.2 Å for S", "note": "The lattice lengths are the unstrained crystal's, and the bare levels the strained film's.", "hse06_gap_eV": 2.96, "r2scan_rvv10_gap_without_spin_orbit_coupling_eV": 2.27, "spin_orbit_coupling_included": true, "bare_ionisation_energy_eV": 4.17, "bare_electron_affinity_eV": 1.21}, "fit": "2 cells of Rb₂S(110) on 6 of BaO₂(001), with [001] along [100], in 86.2 Å² and 150 atoms; the film is strained by +4.2% and −1.8% in the plane and −1.2% along its normal", "values": {"valence_offset_eV": 1.08, "conduction_offset_eV": 0.18, "work_of_separation_J_per_m2": 0.43, "shortest_distance_across_A": 2.66, "interface_dipole_eV": -0.29, "alignment": "staggered (type II), with the lower conduction edge in BaO₂ and the higher valence edge in Rb₂S"}, "standard_errors": {}, "definitions": {"valence_offset_eV": "The film's valence edge less the substrate's.", "conduction_offset_eV": "The film's conduction edge less the substrate's.", "work_of_separation_J_per_m2": "The energy to part the interface into two relaxed slabs, with the film still strained.", "shortest_distance_across_A": "The shortest distance between an atom of the substrate and one of the film.", "interface_dipole_eV": "How far joining raises the film's levels against the substrate's, from where a common vacuum level puts them."}, "search": ["the learned potential PET-MAD, with D3's dispersion, relaxed 32 placings, and has a work of separation of 0.45 J/m² for this one", "BaO₂ ends, before relaxing and in one cell of its face, in O, Ba at 0.7 Å, O at 1.5 Å", "Rb₂S ends, before relaxing and in one cell of its face, in Rb₂S, Rb₂S at 2.7 Å"], "other_endings": [], "bonding": "shortest distance across 2.66 Å (Rb–O, the film's atom first); contacts within 1.17 times their covalent radii and 0.7 Å of both atoms' shortest: Rb–O 7.0 per nm² at 2.66–3.11 Å, S–Ba 2.3 per nm² at 3.26–3.28 Å", "structure": {"cell_A": [[7.581, 0.0, 0.0], [0.0, 11.371, 0.0], [0.0, 0.0, 50.4]], "symbols": "O Ba O O Ba O O Ba O O Ba O O Ba O O Ba O O Ba O O Ba O O Ba O O Ba O O Ba O O Ba O O Ba O O Ba O O Ba O O Ba O O Ba O O Ba O O Ba O O Ba O O Ba O O Ba O O Ba O O Ba O O Ba O O Ba O O Ba O O Ba O O Ba O O Ba O O Ba O O Ba O O Ba O O Ba O O Ba O O Ba O Rb Rb S Rb Rb S Rb Rb S Rb Rb S Rb Rb S Rb Rb S Rb Rb S Rb Rb S Rb Rb S Rb Rb S Rb Rb S Rb Rb S Rb Rb S Rb Rb S", "substrate_atoms": 108, "positions_from_the_learned_potential_A": [[3.79, 3.78, 6.53], [1.89, 1.88, 7.29], [7.57, 11.36, 8.03], [1.89, 1.9, 9.93], [7.58, 11.36, 10.67], [1.9, 1.9, 11.41], [3.79, 3.79, 13.33], [1.9, 1.9, 14.07], [0.0, 0.0, 14.82], [1.9, 1.9, 16.73], [0.0, 0.0, 17.48], [1.9, 1.9, 18.22], [3.79, 3.79, 20.14], [1.89, 1.87, 20.85], [0.0, 0.01, 21.64], [1.91, 1.91, 23.53], [0.01, 0.09, 24.57], [1.95, 2.0, 25.02], [3.79, 7.57, 6.53], [1.89, 5.67, 7.29], [7.57, 3.78, 8.03], [1.89, 5.69, 9.93], [7.58, 3.78, 10.67], [1.9, 5.69, 11.41], [3.79, 7.58, 13.33], [1.9, 5.69, 14.07], [0.0, 3.79, 14.82], [1.9, 5.69, 16.73], [0.0, 3.79, 17.48], [1.9, 5.69, 18.22], [3.79, 7.58, 20.14], [1.89, 5.7, 20.86], [0.0, 3.79, 21.61], [1.9, 5.69, 23.54], [0.01, 3.79, 24.12], [1.96, 5.58, 25.03], [3.79, 11.36, 6.53], [1.89, 9.46, 7.29], [7.57, 7.57, 8.03], [1.89, 9.48, 9.93], [7.58, 7.57, 10.67], [1.9, 9.48, 11.41], [3.79, 11.37, 13.33], [1.9, 9.48, 14.07], [0.0, 7.58, 14.82], [1.9, 9.48, 16.73], [0.0, 7.58, 17.48], [1.9, 9.48, 18.22], [3.79, 11.37, 20.14], [1.86, 9.47, 20.91], [0.0, 7.57, 21.64], [1.88, 9.48, 23.67], [0.01, 7.49, 24.58], [1.97, 9.49, 25.16], [7.58, 3.78, 6.53], [5.68, 1.88, 7.29], [3.78, 11.36, 8.03], [5.68, 1.9, 9.93], [3.79, 11.36, 10.67], [5.69, 1.9, 11.41], [7.58, 3.79, 13.33], [5.69, 1.9, 14.07], [3.79, 0.0, 14.82], [5.69, 1.9, 16.73], [3.79, 0.0, 17.48], [5.69, 1.9, 18.22], [7.58, 3.79, 20.14], [5.7, 1.87, 20.85], [3.79, 11.36, 21.62], [5.69, 1.91, 23.53], [3.8, 0.03, 24.2], [5.64, 2.0, 25.03], [7.58, 7.57, 6.53], [5.68, 5.67, 7.29], [3.78, 3.78, 8.03], [5.68, 5.69, 9.93], [3.79, 3.78, 10.67], [5.69, 5.69, 11.41], [7.58, 7.58, 13.33], [5.69, 5.69, 14.07], [3.79, 3.79, 14.82], [5.69, 5.69, 16.73], [3.79, 3.79, 17.48], [5.69, 5.69, 18.22], [7.58, 7.58, 20.14], [5.7, 5.7, 20.85], [3.79, 3.79, 21.6], [5.69, 5.69, 23.55], [3.8, 3.79, 24.07], [5.64, 5.59, 25.04], [7.58, 11.36, 6.53], [5.68, 9.46, 7.29], [3.78, 7.57, 8.03], [5.68, 9.48, 9.93], [3.79, 7.57, 10.67], [5.69, 9.48, 11.41], [7.58, 11.37, 13.33], [5.69, 9.48, 14.07], [3.79, 7.58, 14.82], [5.69, 9.48, 16.73], [3.79, 7.58, 17.48], [5.69, 9.48, 18.22], [7.58, 11.37, 20.14], [5.72, 9.47, 20.91], [3.79, 7.59, 21.62], [5.7, 9.48, 23.67], [3.79, 7.55, 24.21], [5.62, 9.49, 25.16], [1.8, 3.84, 43.86], [5.84, 3.84, 43.87], [0.03, 0.99, 43.65], [5.67, 0.99, 41.08], [2.0, 0.99, 41.09], [3.83, 3.84, 41.23], [1.91, 3.83, 38.44], [5.76, 3.83, 38.44], [0.04, 0.99, 38.44], [5.7, 0.99, 35.74], [1.97, 0.99, 35.74], [3.83, 3.83, 35.74], [1.91, 3.83, 33.05], [5.76, 3.83, 33.05], [0.04, 0.99, 33.05], [5.66, 1.02, 30.37], [2.0, 1.02, 30.37], [3.83, 3.83, 30.26], [1.86, 3.83, 27.52], [5.8, 3.85, 27.53], [0.03, 0.94, 27.8], [1.8, 9.52, 43.86], [5.84, 9.53, 43.87], [0.03, 6.68, 43.65], [5.67, 6.68, 41.08], [2.0, 6.68, 41.09], [3.83, 9.52, 41.23], [1.91, 9.52, 38.44], [5.76, 9.52, 38.44], [0.04, 6.67, 38.44], [5.7, 6.68, 35.74], [1.97, 6.68, 35.74], [3.83, 9.51, 35.74], [1.91, 9.52, 33.05], [5.76, 9.52, 33.05], [0.04, 6.67, 33.05], [5.65, 6.65, 30.38], [2.0, 6.65, 30.37], [3.83, 9.52, 30.42], [1.85, 9.52, 27.83], [5.81, 9.52, 27.84], [0.04, 6.73, 27.81]], "relaxed_positions_A": [[3.79, 3.78, 6.53], [1.89, 1.88, 7.29], [7.57, 11.36, 8.03], [1.89, 1.9, 9.93], [7.58, 11.36, 10.67], [1.9, 1.9, 11.41], [3.79, 3.79, 13.33], [1.9, 1.9, 14.07], [0.0, 0.0, 14.82], [1.9, 1.9, 16.73], [0.0, 0.0, 17.48], [1.9, 1.9, 18.22], [3.79, 3.79, 20.14], [1.89, 1.88, 20.86], [0.0, 0.01, 21.63], [1.91, 1.91, 23.53], [0.01, 0.1, 24.59], [1.95, 2.0, 25.02], [3.79, 7.57, 6.53], [1.89, 5.67, 7.29], [7.57, 3.78, 8.03], [1.89, 5.69, 9.93], [7.58, 3.78, 10.67], [1.9, 5.69, 11.41], [3.79, 7.58, 13.33], [1.9, 5.69, 14.07], [0.0, 3.79, 14.82], [1.9, 5.69, 16.73], [0.0, 3.79, 17.48], [1.9, 5.69, 18.22], [3.79, 7.58, 20.14], [1.89, 5.71, 20.87], [0.0, 3.79, 21.61], [1.91, 5.68, 23.54], [0.01, 3.79, 24.13], [1.95, 5.58, 25.03], [3.79, 11.36, 6.53], [1.89, 9.46, 7.29], [7.57, 7.57, 8.03], [1.89, 9.48, 9.93], [7.58, 7.57, 10.67], [1.9, 9.48, 11.41], [3.79, 11.37, 13.33], [1.9, 9.48, 14.07], [0.0, 7.58, 14.82], [1.9, 9.48, 16.73], [0.0, 7.58, 17.48], [1.9, 9.48, 18.22], [3.79, 11.37, 20.14], [1.87, 9.48, 20.93], [0.0, 7.57, 21.63], [1.89, 9.48, 23.68], [0.01, 7.49, 24.61], [1.96, 9.48, 25.16], [7.58, 3.78, 6.53], [5.68, 1.88, 7.29], [3.78, 11.36, 8.03], [5.68, 1.9, 9.93], [3.79, 11.36, 10.67], [5.69, 1.9, 11.41], [7.58, 3.79, 13.33], [5.69, 1.9, 14.07], [3.79, 0.0, 14.82], [5.69, 1.9, 16.73], [3.79, 0.0, 17.48], [5.69, 1.9, 18.22], [7.58, 3.79, 20.14], [5.7, 1.88, 20.86], [3.79, 11.36, 21.62], [5.68, 1.9, 23.54], [3.8, 0.03, 24.22], [5.64, 2.0, 25.02], [7.58, 7.57, 6.53], [5.68, 5.67, 7.29], [3.78, 3.78, 8.03], [5.68, 5.69, 9.93], [3.79, 3.78, 10.67], [5.69, 5.69, 11.41], [7.58, 7.58, 13.33], [5.69, 5.69, 14.07], [3.79, 3.79, 14.82], [5.69, 5.69, 16.73], [3.79, 3.79, 17.48], [5.69, 5.69, 18.22], [7.58, 7.58, 20.14], [5.7, 5.71, 20.87], [3.79, 3.79, 21.6], [5.69, 5.68, 23.55], [3.8, 3.79, 24.09], [5.64, 5.58, 25.03], [7.58, 11.36, 6.53], [5.68, 9.46, 7.29], [3.78, 7.57, 8.03], [5.68, 9.48, 9.93], [3.79, 7.57, 10.67], [5.69, 9.48, 11.41], [7.58, 11.37, 13.33], [5.69, 9.48, 14.07], [3.79, 7.58, 14.82], [5.69, 9.48, 16.73], [3.79, 7.58, 17.48], [5.69, 9.48, 18.22], [7.58, 11.37, 20.14], [5.72, 9.48, 20.93], [3.79, 7.59, 21.62], [5.69, 9.48, 23.68], [3.79, 7.56, 24.23], [5.63, 9.48, 25.16], [1.79, 3.84, 43.85], [5.83, 3.84, 43.86], [0.02, 1.0, 43.65], [5.65, 0.99, 41.08], [1.99, 0.99, 41.08], [3.82, 3.84, 41.23], [1.9, 3.84, 38.44], [5.74, 3.84, 38.44], [0.03, 0.99, 38.44], [5.69, 0.99, 35.74], [1.95, 0.99, 35.74], [3.82, 3.83, 35.74], [1.9, 3.84, 33.04], [5.74, 3.84, 33.04], [0.03, 0.99, 33.04], [5.66, 1.01, 30.37], [1.98, 1.01, 30.36], [3.82, 3.84, 30.24], [1.84, 3.84, 27.52], [5.79, 3.84, 27.52], [0.03, 0.92, 27.76], [1.79, 9.52, 43.85], [5.83, 9.53, 43.86], [0.02, 6.68, 43.65], [5.65, 6.68, 41.08], [1.99, 6.68, 41.08], [3.82, 9.52, 41.23], [1.9, 9.52, 38.44], [5.74, 9.52, 38.44], [0.03, 6.67, 38.44], [5.69, 6.68, 35.74], [1.95, 6.68, 35.74], [3.82, 9.52, 35.74], [1.9, 9.52, 33.04], [5.74, 9.52, 33.04], [0.03, 6.67, 33.04], [5.66, 6.66, 30.37], [1.98, 6.66, 30.37], [3.82, 9.52, 30.41], [1.84, 9.52, 27.81], [5.79, 9.52, 27.82], [0.03, 6.74, 27.77]], "largest_force_eV_per_A": 0.069}, "run_times": ["structure search with the learned potential PET-MAD and D3 (150 atoms): 236 s on 16 vCPUs (AMD EPYC).", "r²SCAN+rVV10 potentials and edges of a bulk crystal in our DFT code, 2 runs (3 atoms): 4 s each on 16 vCPUs (AMD EPYC, Intel Xeon).", "HSE06 band edges of a bulk crystal in our DFT code, 2 runs (3 atoms): 5 to 8 s each on 16 vCPUs (AMD EPYC).", "r²SCAN+rVV10 relaxation of a slab in our DFT code, 3 runs (42 to 150 atoms): 31 to 290 s each on 16 vCPUs (Intel Xeon).", "r²SCAN+rVV10 single point of a slab in our DFT code, 3 runs (42 to 150 atoms): 33 to 138 s each on 16 vCPUs (AMD EPYC, Intel Xeon)."]}